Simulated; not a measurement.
{"material": "Fm-3m PaN(110) on R3m GeTe(11-20)", "family": "metals on semiconductors and insulators", "design": {"substrate": "GeTe", "film": "PaN", "fit": 1}, "method": "One abrupt interface between two stoichiometric slabs in vacuum, at 0 K, with the film strained to the substrate. Indices are on the axes of each space group's standard setting. Each crystal was relaxed beforehand in r²SCAN+rVV10 in VASP. The learned potential PET-MAD ranked its faces and endings, and with D3 chose the arrangement, and but for magnetic metals and some other magnets set the film's thinning and inner displacements and each slab's far face, which DFT holds as they are. r²SCAN+rVV10 in our DFT code (PAW, 480 eV, dipole correction) relaxed up to 6 Å on each side of the interface, and the same atoms of each slab alone, for up to three pairs of endings. The values are those of the pair with the highest work of separation less the cost of its two cuts, which is the potential's less what the bare slabs gain in DFT. Band edges are those of the unstrained bulk crystals in HSE06, plus any spin–orbit shift, lined up by the atoms' potentials in each slab's middle, and followed to the interface along any field there. The spin–orbit shifts of GeTe are HSE06's own, on that build. They're how far the whole zone's edges move, against the mean potential, when the coupling is turned on.", "check_against_measurements": {"summary": "The barriers were compared with published measurements on 249 pairs, whatever face was measured and with a pair's two barriers related by its measured gap, and were 0.45 eV off for electrons and 0.53 for holes (root mean square), with the largest misses on wide gaps. Their differences between two substrates under one metal beat predicting none, though for electrons only narrowly without the gaps of over 5 eV, but those between two metals on one substrate didn't: they were 0.44 eV off against 0.38, though 70% of those measured at 0.2 eV or more had the right sign. The works were compared with those of 62 pairs, mostly from liquid drops on ceramics or glass and then raised by 28% (the median by which the solid metals' calculated surface energies exceed their liquids' measured surface tensions), and were 0.76 J/m² too high on average, most of all on nitrides, SiC and diamond, and their differences were worse than predicting none (1.04 against 0.54 J/m²). The dipole is unchecked. Where two metals' barriers were calculated to differ by 0.65 eV or more, the measured difference was typically a third of that, so a ranking of metals is the calculation's, and may not hold in real contacts. The 25 electron barriers that were calculated at 0.6 eV or less, with 1.5 eV or more for holes, were 0.5 eV too low on average. About a fifth of the library was added after this comparison: most of its magnets, ordered alloys and semimetals, every crystal of over 24 atoms, and those with Pr, Nd or a noble gas. Eleven electron barriers with those metals, seven of them Cr's, were then 0.77 eV off, or 0.43 without Cr on BN, which was 2.2 eV too low. Three more were stopped unfinished.", "properties": {"electron barrier": {"bar": "missed, with an error in a change of substrate of 0.63 eV, against a bar of 0.40 and 1.31 for predicting no change", "least_change_taken_as_resolved": "0.65 eV"}, "hole barrier": {"bar": "missed, with an error in a change of substrate of 0.80 eV, against a bar of 0.40 and 1.71 for predicting no change", "least_change_taken_as_resolved": "0.8 eV"}}, "failed": {"a barrier's change between two metals on one substrate": "an error of 0.44 eV, against a bar of 0.40 and 0.38 for predicting no change", "work of separation": "an error in a change of 1.04 J/m², against a bar of 0.45 and 0.54 for predicting no change"}}, "known_limit": "Against measurements of liquid metals on crystals with a gap, this method's works of separation did worse than predicting no change. They are those of ideal, clean faces, and can be many times the measured ones, above all on diamond, SiC and nitrides. Our DFT code often warns that a k-mesh, which is shifted off Γ, lacks the crystal's symmetry. For 107 bulk crystals with that warning, the HSE06 gaps were within 0.1 eV of VASP's. Its effect on the slabs is untested.", "warnings": ["Nothing tests how far the two crystals would react in time, or whether this interface could be grown. Other faces, endings or oxygen contents can give very different values."], "caution": "Some of these results are doubtful; see the notes after them.", "substrate": {"formula": "GeTe", "space_group": "R3m", "lattice_lengths_A": [4.177, 4.177, 10.751], "face": "(11-20)", "cells_in_the_ending": 1, "outer_planes_before_relaxing": "GeTe, GeTe at 2.1 Å", "on_the_relaxed_bare_face": "each element's outermost atom lies at a depth of 0.0 Å for Te and 0.2 Å for Ge", "hse06_gap_eV": 0.6, "r2scan_rvv10_gap_without_spin_orbit_coupling_eV": 0.55, "spin_orbit_coupling_included": true, "bare_ionisation_energy_eV": 4.68, "bare_electron_affinity_eV": 4.08}, "film": {"formula": "PaN", "space_group": "Fm-3m", "lattice_lengths_A": [4.935, 4.935, 4.935], "face": "(110)", "cells_in_the_ending": 1, "outer_planes_before_relaxing": "PaN, PaN at 1.7 Å", "on_the_relaxed_bare_face": "each element's outermost atom lies at a depth of 0.0 Å for Pa and 0.2 Å for N", "note": "The lattice lengths are the unstrained crystal's, and the bare levels the strained film's.", "bare_work_function_eV": 2.78}, "fit": "3 cells of PaN(110) on 2 of GeTe(11-20), with [1-1-2] along [2-201], in 51.9 Å² and 86 atoms; the film is strained by +2.7% and −2.3% in the plane and +0.3% along its normal", "values": {"electron_barrier_eV": 0.82, "hole_barrier_eV": -0.22, "work_of_separation_J_per_m2": 1.91, "shortest_distance_across_A": 2.07, "interface_dipole_eV": -2.12}, "standard_errors": {"electron_barrier_eV": 0.22, "hole_barrier_eV": 0.22, "interface_dipole_eV": 0.22}, "definitions": {"electron_barrier_eV": "The substrate's conduction edge less the Fermi level.", "hole_barrier_eV": "The Fermi level less the substrate's valence edge.", "work_of_separation_J_per_m2": "The energy to part the interface into two relaxed slabs, with the film still strained.", "shortest_distance_across_A": "The shortest distance between an atom of the substrate and one of the film.", "interface_dipole_eV": "How far joining raises the film's levels against the substrate's, from where a common vacuum level puts them.", "standard_errors": "Rough allowances for tied endings, a field in a slab, charge in r²SCAN's bands or a semimetal's gap on the k-mesh. They aren't statistical, and leave out the method's own error."}, "search": ["the learned potential PET-MAD, with D3's dispersion, relaxed 32 placings, and has a work of separation of 2.10 J/m² for this one", "GeTe ends, before relaxing and in one cell of its face, in GeTe, GeTe at 2.1 Å", "PaN ends, before relaxing and in one cell of its face, in PaN, PaN at 1.7 Å"], "other_endings": [], "bonding": "shortest distance across 2.07 Å (N–Ge, the film's atom first); contacts within 1.17 times their covalent radii and 0.7 Å of both atoms' shortest: N–Ge 3.9 per nm² at 2.07–2.22 Å, Pa–Ge 3.9 per nm² at 2.84–3.39 Å, Pa–Te 7.7 per nm² at 3.13–3.28 Å", "structure": {"cell_A": [[0.281, 6.002, 0.0], [-8.639, 0.0, 0.0], [0.0, 0.0, 48.0]], "symbols": "Ge Te Ge Te Ge Te Ge Te Ge Te Ge Te Ge Te Ge Te Ge Te Ge Te Ge Te Ge Te Ge Te Ge Te Ge Te Ge Te Ge Te Ge Te Ge Te Ge Te Ge Te Ge Te Pa N Pa N Pa N Pa N Pa N Pa N Pa N Pa N Pa N Pa N Pa N Pa N Pa N Pa N Pa N Pa N Pa N Pa N Pa N Pa N Pa N", "substrate_atoms": 44, "positions_from_the_learned_potential_A": [[-0.3, 0.07, 7.32], [-0.21, 2.76, 7.05], [-2.24, 2.94, 8.93], [-2.24, 5.78, 9.13], [-0.09, 0.08, 11.4], [-0.18, 2.79, 11.32], [-2.04, 2.99, 13.38], [-2.19, 5.79, 13.38], [0.26, 5.99, 15.47], [-0.17, 2.79, 15.47], [-2.04, 2.99, 17.56], [-2.19, 5.79, 17.56], [0.26, 5.99, 19.65], [-0.17, 2.79, 19.65], [-2.04, 2.99, 21.74], [-2.19, 5.79, 21.74], [-8.3, 5.96, 23.9], [-0.19, 2.8, 23.85], [-2.18, 2.93, 25.75], [-2.21, 5.71, 25.97], [-7.72, 0.65, 29.14], [-0.25, 2.97, 28.11], [-4.62, 0.07, 7.32], [-4.53, 2.76, 7.05], [-6.56, 2.94, 8.93], [-6.56, 5.78, 9.13], [-4.41, 0.08, 11.4], [-4.5, 2.79, 11.32], [-6.36, 2.99, 13.38], [-6.51, 5.79, 13.38], [-4.06, 5.99, 15.47], [-4.49, 2.79, 15.47], [-6.36, 2.99, 17.56], [-6.51, 5.79, 17.56], [-4.06, 5.99, 19.65], [-4.49, 2.79, 19.65], [-6.36, 2.99, 21.74], [-6.51, 5.79, 21.74], [-4.26, 5.95, 23.99], [-4.52, 2.79, 23.9], [-6.53, 3.13, 25.99], [-6.45, 5.89, 25.94], [-3.61, 5.52, 28.2], [-4.64, 3.01, 28.07], [-4.38, 1.1, 40.95], [-2.68, 3.3, 40.83], [-4.21, 4.12, 39.39], [-5.75, 2.14, 39.4], [-4.32, 1.15, 37.58], [-2.79, 3.17, 37.51], [-4.19, 4.15, 35.83], [-2.94, 0.15, 35.83], [-4.32, 1.15, 34.07], [-2.78, 3.15, 34.12], [-4.13, 4.15, 32.34], [-5.76, 2.21, 32.2], [-4.48, 1.1, 30.56], [-2.68, 3.26, 30.94], [-7.17, 3.11, 40.95], [-5.47, 5.3, 40.83], [-7.27, 0.12, 39.39], [0.1, 4.14, 39.4], [-7.11, 3.15, 37.58], [-5.57, 5.17, 37.51], [-7.26, 0.15, 35.83], [-5.72, 2.15, 35.83], [-7.12, 3.16, 34.03], [-5.59, 5.15, 34.13], [-7.28, 0.2, 32.35], [0.16, 4.13, 32.14], [-6.9, 3.41, 30.43], [-5.56, 5.2, 30.9], [-1.31, 5.11, 40.95], [-8.54, 1.3, 40.83], [-1.42, 2.12, 39.39], [-2.97, 0.14, 39.4], [-1.26, 5.15, 37.58], [0.0, 1.16, 37.51], [-1.4, 2.15, 35.83], [0.13, 4.15, 35.83], [-1.25, 5.14, 34.07], [-0.02, 1.16, 34.14], [-1.4, 2.12, 32.29], [-2.95, 0.16, 32.14], [-1.26, 5.06, 30.45], [-0.19, 0.95, 30.87]], "relaxed_positions_A": [[-0.3, 0.07, 7.32], [-0.21, 2.76, 7.05], [-2.24, 2.94, 8.93], [-2.24, 5.78, 9.13], [-0.09, 0.08, 11.4], [-0.18, 2.79, 11.32], [-2.04, 2.99, 13.38], [-2.19, 5.79, 13.38], [0.26, 5.99, 15.47], [-0.17, 2.79, 15.47], [-2.04, 2.99, 17.56], [-2.19, 5.79, 17.56], [0.26, 5.99, 19.65], [-0.17, 2.79, 19.65], [-2.04, 2.99, 21.74], [-2.19, 5.79, 21.74], [-8.32, 5.94, 23.83], [-0.16, 2.79, 23.83], [-2.06, 2.93, 25.84], [-2.26, 5.7, 25.96], [-6.85, 0.04, 29.32], [-0.21, 2.94, 28.04], [-4.62, 0.07, 7.32], [-4.53, 2.76, 7.05], [-6.56, 2.94, 8.93], [-6.56, 5.78, 9.13], [-4.41, 0.08, 11.4], [-4.5, 2.79, 11.32], [-6.36, 2.99, 13.38], [-6.51, 5.79, 13.38], [-4.06, 5.99, 15.47], [-4.49, 2.79, 15.47], [-6.36, 2.99, 17.56], [-6.51, 5.79, 17.56], [-4.06, 5.99, 19.65], [-4.49, 2.79, 19.65], [-6.36, 2.99, 21.74], [-6.51, 5.79, 21.74], [-4.28, 5.95, 23.98], [-4.49, 2.78, 23.85], [-6.54, 3.11, 25.92], [-6.48, 5.86, 25.88], [-3.56, 5.39, 28.26], [-4.59, 2.92, 27.99], [-4.09, 0.99, 40.88], [-2.4, 3.18, 40.76], [-3.92, 4.01, 39.32], [-5.46, 2.02, 39.34], [-4.04, 1.03, 37.51], [-2.5, 3.05, 37.44], [-3.9, 4.03, 35.76], [-2.65, 0.03, 35.76], [-4.02, 1.05, 33.99], [-2.5, 3.04, 33.96], [-3.9, 4.08, 32.23], [-5.47, 2.08, 32.17], [-4.07, 1.1, 30.51], [-2.44, 3.13, 30.86], [-6.88, 2.99, 40.88], [-5.18, 5.18, 40.76], [-6.99, 0.0, 39.32], [0.39, 4.02, 39.34], [-6.82, 3.03, 37.51], [-5.28, 5.05, 37.44], [-6.97, 0.03, 35.76], [-5.44, 2.03, 35.76], [-6.83, 3.04, 34.0], [-5.26, 5.02, 34.06], [-6.97, 0.04, 32.39], [0.42, 4.04, 32.12], [-6.81, 3.06, 30.4], [-5.43, 5.06, 30.73], [-1.03, 4.99, 40.88], [-8.25, 1.18, 40.76], [-1.13, 2.01, 39.32], [-2.68, 0.02, 39.34], [-0.97, 5.03, 37.51], [0.29, 1.05, 37.44], [-1.12, 2.03, 35.76], [0.42, 4.03, 35.76], [-0.98, 5.03, 33.99], [0.25, 1.05, 34.05], [-1.09, 2.01, 32.22], [-2.6, 0.01, 32.09], [-0.95, 4.97, 30.39], [0.37, 0.9, 30.8]], "largest_force_eV_per_A": 0.054}, "notes_on_the_results": {"warnings": ["The Fermi level has reached r²SCAN's own valence band, whose carriers hold it back, so the barriers are less sure. The edges are read just behind the relaxed atoms.", "A negative barrier's size isn't reliable, since the edges were corrected after the charge had settled, and the k-mesh misses the band's extremum. It means that there is little or no barrier, and that the other is about the gap.", "The joined cell has rearranged, moving an atom of Ge in GeTe by 2.2 Å, and another search could end elsewhere.", "The crystals have begun to react or mix, and the values include that. These atoms have lost at least half of their shortest bonds to their own crystal, and are bonded to the other: 1 Ge of GeTe (from Te to N) and 1 Te of GeTe (from Ge to Pa).", "The comparison with measurements had no search of the whole zone, and took every spin–orbit shift from r²SCAN, so it doesn't test how the edges of GeTe are found here."]}, "run_times": ["structure search with the learned potential PET-MAD and D3 (86 atoms): 203 s on 16 vCPUs (AMD EPYC).", "r²SCAN+rVV10 potentials and edges of a bulk crystal in our DFT code (2 atoms): 11 s on 16 vCPUs (AMD EPYC).", "HSE06 band edges of a bulk crystal in our DFT code (2 atoms): 11 s on 16 vCPUs (AMD EPYC).", "r²SCAN+rVV10 relaxation of a slab in our DFT code, 2 runs (42 to 86 atoms): 368 to 3,469 s each on 16 vCPUs (AMD EPYC).", "r²SCAN+rVV10 single point of a slab in our DFT code, 2 runs (42 to 86 atoms): 179 to 1,111 s each on 16 vCPUs (AMD EPYC).", "r²SCAN+rVV10 relaxation of a slab in our DFT code (44 atoms): 90 s on 16 vCPUs (Intel Xeon).", "r²SCAN+rVV10 single point of a slab in our DFT code (44 atoms): 53 s on 16 vCPUs (AMD EPYC).", "HSE06 band edges of GeTe, at listed points and over the zone, in our DFT code (2 atoms): 11 s on 16 vCPUs (AMD EPYC).", "HSE06 band edges of GeTe over the zone, without and with spin–orbit coupling, each started from r²SCAN, in our DFT code (2 atoms): 110 s on 16 vCPUs (Intel Xeon)."]}